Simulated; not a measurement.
{"formula": "Mg5P8", "space_group": "C2/m", "property": "orbital make-up of the electronic states", "method": {"name": "r²SCAN, with Löwdin's projections of the states", "program": "our DFT code", "known_error": "In our tests on 61 crystals, our DFT code and VASP agreed within 0.05 eV on a centre and 1 point on a share nine times in ten, but another choice of orbitals often changes a share by 10 to 60% of itself, and typically moves a centre by 0.1 eV, or by 0.3 for an early metal's d and 0.7 for a metal's p."}, "notes": ["Our DFT code projects the states on free atoms' orbitals, made orthogonal by Löwdin's method, and our own script averages over energy, so counts and shares are approximate.", "A shell's centre is the mean energy of the middle 80% of its filled states, over all its element's atoms, and its marks are the means around their 10% and 90% points. Its count includes its share of the bonds, so a formally empty shell has one too.", "Energies are from the valence-band top, and states are counted down to −17 eV. A shell may have gaps between its marks, so its centre is a mean and needn't be a level. Weight in a distant band can pull a mark far out, and the centre too.", "The shares of the highest filled and the lowest empty state are means over any states that are degenerate with them. Those within 0.3 eV can differ, since a flatter band nearby can outweigh that state."], "caution": "Some of these results are doubtful; see the notes after them.", "values": {"filled_shells": {"P 3p": {"electrons_per_atom": 4.1, "centre_eV": -3.27, "lower_mark_eV": -8.4, "upper_mark_eV": -0.8}}, "shares_within_0.3_eV_of_the_valence_band_top_percent": {"P 3p": 96, "the rest": 4}, "shares_within_0.3_eV_of_the_conduction_band_bottom_percent": {"P 3p": 40, "the rest": 60}, "shares_of_the_highest_filled_state_percent": {"P 3p": 97, "the rest": 3}, "shares_of_the_lowest_empty_state_percent": {"P 3p": 35, "the rest": 65}}, "structure": {"cell": {"a": 6.421, "b": 11.102, "c": 7.023, "beta": 107.72}, "sites": [["Mg", "2a", 0, 0, 0], ["Mg", "4g", 0, 0.331, 0], ["Mg", "4h", 0, 0.1666, 0.5], ["P", "4i", 0.2576, 0, 0.7447], ["P", "4i", 0.4461, 0, 0.3322], ["P", "8j", 0.2418, 0.3386, 0.7467]], "relaxed_in": "r²SCAN", "starting_structure": "a guess, made by putting other elements into another crystal's structure, and relaxing or resizing it with learned potentials"}, "ground_state": {"method": "r²SCAN", "program": "our DFT code", "energy_above_hull_meV_per_atom": 77, "magnetic_order": "none"}, "notes_on_the_results": {"notes": ["The rest of the states lies in shells that aren't named, such as most elements' outer s, or in no orbital, as between the atoms. At the conduction-band bottom it is so large that the named shells are a poor description. Most metals' empty p shells aren't projected on, so their neighbours' counts and shares take in part of that weight.", "The remaining notes are on the crystal's structure and ground state.", "At its size, the gap in r²SCAN is typically 20 to 40% too narrow, by our tests, and can be under half the real one."]}, "run_times": {"this_property": ["Our DFT code, r²SCAN single point with density of states (13 atoms, 180 k-points, 1,089-point k-mesh for the density of states): 20 s on 16 vCPUs (AMD EPYC)."]}}